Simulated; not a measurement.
{"formula": "Y10Al3Sb3", "space_group": "P-62m", "property": "a calculation that gave no result", "of": {"calculation": "the spins' linear response", "settings": {"transition": "Curie", "functional": "r2SCAN"}}, "method": {"name": "the spins' linear response, for the crystal as relaxed in r²SCAN", "program": "dft"}, "caution": "The crystal's structure or ground state is in some doubt; see the notes after the results.", "structure": {"cell": {"a": 8.852, "c": 6.527}, "sites": [["Y", "3f", 0.2394, 0, 0], ["Y", "3g", 0.7601, 0, 0.5], ["Y", "4h", "1/3", "2/3", 0.2422], ["Al", "3f", 0.6048, 0, 0], ["Sb", "3g", 0.3961, 0, 0.5]], "relaxed_in": "r²SCAN", "starting_structure": "a guess, made by putting other elements into another crystal's structure, and relaxing or resizing it with learned potentials"}, "ground_state": {"method": "r²SCAN", "program": "dft", "energy_above_hull_meV_per_atom": 0, "magnetic_order": "ferromagnetic", "kind_of_order_is_decided_in_this_method": false}, "notes_on_the_results": {"notes": ["The calculation in r²SCAN gave no ordering temperature. In this calculation the moments die, so there is nothing to couple.", "The remaining notes are on the crystal's structure and ground state.", "The magnetic order is undecided, since the lowest states are too close to rank with confidence. DFT often gives a metal weak moments that the real one lacks, so this one's may not be real."]}, "run_times": {"this_calculation": ["r²SCAN single point (16 atoms, 36 k-points, spin-polarised, light settings): 48 s on 4 vCPUs (AMD EPYC)."]}}